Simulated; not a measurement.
{"series": "I in elemental metals, at vacancies", "what_changes": "the host", "about": "These values are gathered from the members' own records, and the series may have further members that aren't given here. A pair of members is compared in the methods that have both. The methods disagree on it if two put it in opposite orders, each by more than any stated margin, and it's otherwise too close to tell if one is within that margin. Signs are counted likewise. A percentage is null where the mean size is within the margin. Agreement between methods doesn't show that they're right.", "quantities": [{"quantity": "the static solution energy from the guest's element, with the removed atom going to its own pure element, in eV", "methods_and_checks": [{"for": ["Al", "Cu", "Mo", "Ru", "Rh", "Pd", "Ta", "β-Ta", "W", "β-W", "Ir", "Pt"], "about": "The guest's element is taken as I₂ gas, which is not its standard state. Calculated in VASP, in an ideal crystal, at r²SCAN's structures, which began from learned potentials' searches. The other methods are single points. We found no sound measurement for this sort of guest and host, so these values are unchecked."}, {"for": ["fcc Co", "Ni"], "about": "The guest's element is taken as I₂ gas, which is not its standard state. Calculated in VASP, in an ideal crystal, at RPBE's structures, which began from learned potentials' searches. The other methods are single points. We found no sound measurement for this sort of guest and host, so these values are unchecked."}], "members": [{"member": "Al", "note": "Its own record lists a doubt.", "r²SCAN": 3.28, "r²SCAN+rVV10": 3.02, "PBEsol": 2.34, "RPBE": 3.1}, {"member": "fcc Co", "note": "Its own record lists a doubt.", "RPBE": 3.22, "r²SCAN": 3.96, "PBEsol": 2.17}, {"member": "Ni", "note": "In the lowest interstitial at least one of the host's atoms has left its own site, which may take a high barrier. The values assume that such an atom stays near, though it may go off altogether and leave the guest with a vacancy. By the quicker settings, the guest in the undisturbed crystal lies about 0.8 eV higher, and would have a higher solution energy, a stronger binding to vacancies and perhaps a lower barrier, by up to that much. Its own record lists a doubt.", "RPBE": 2.72, "r²SCAN": 3.01, "PBEsol": 1.93}, {"member": "Cu", "note": "Its own record lists a doubt.", "r²SCAN": 2.95, "r²SCAN+rVV10": 2.82, "PBEsol": 2.49, "RPBE": 2.83}, {"member": "Mo", "note": "Its own record lists a doubt.", "r²SCAN": 3.57, "r²SCAN+rVV10": 3.3, "PBEsol": 2.75, "RPBE": 3.66}, {"member": "Ru", "note": "Its own record lists a doubt.", "r²SCAN": 3.77, "r²SCAN+rVV10": 3.54, "PBEsol": 3.19, "RPBE": 3.85}, {"member": "Rh", "note": "Its own record lists a doubt.", "r²SCAN": 2.45, "r²SCAN+rVV10": 2.25, "PBEsol": 2.17, "RPBE": 2.62}, {"member": "Pd", "note": "Its own record lists a doubt.", "r²SCAN": 0.56, "r²SCAN+rVV10": 0.31, "PBEsol": 0.17, "RPBE": 0.82}, {"member": "Ta", "note": "Its own record lists a doubt.", "r²SCAN": 1.94, "r²SCAN+rVV10": 1.67, "PBEsol": 1.67, "RPBE": 2.37}, {"member": "β-Ta", "note": "Ta has 5 kinds of site, and its lowest vacancy found is on the Wyckoff site 8i with or without the guest.", "r²SCAN": 1.61, "r²SCAN+rVV10": 1.33, "PBEsol": 1.12, "RPBE": 2.05}, {"member": "W", "note": "Its own record lists a doubt.", "r²SCAN": 5.27, "r²SCAN+rVV10": 5.0, "PBEsol": 4.3, "RPBE": 5.19}, {"member": "β-W", "note": "W has 2 kinds of site, and its lowest vacancy found is on the Wyckoff site 6c with or without the guest. Its own record lists a doubt.", "r²SCAN": 5.17, "r²SCAN+rVV10": 4.9, "PBEsol": 4.27, "RPBE": 5.19}, {"member": "Ir", "note": "Its own record lists a doubt.", "r²SCAN": 4.85, "r²SCAN+rVV10": 4.62, "PBEsol": 4.16, "RPBE": 4.72}, {"member": "Pt", "note": "Its own record lists a doubt.", "r²SCAN": 2.57, "r²SCAN+rVV10": 2.35, "PBEsol": 2.0, "RPBE": 2.52}], "agreement": {"margin": 0.03, "all methods": {"on_each_member's_sign": {"agree": 14, "disagree": 0}, "on_each_pair's_order": {"agree": 80, "disagree": 9, "too_close_to_tell": 2}}, "PBEsol against r²SCAN": {"on_each_member's_sign": {"agree": 14, "disagree": 0}, "on_each_pair's_order": {"agree": 80, "disagree": 9, "too_close_to_tell": 2}, "mean_difference": -0.731, "mean_absolute_difference_as_percent_of_the_mean_size": 22.8, "mean_absolute_difference_in_changes_between_members_as_percent_of_their_mean_size": 27.6}, "RPBE against r²SCAN": {"on_each_member's_sign": {"agree": 14, "disagree": 0}, "on_each_pair's_order": {"agree": 86, "disagree": 4, "too_close_to_tell": 1}, "mean_difference": -0.00714, "mean_absolute_difference_as_percent_of_the_mean_size": 6.9, "mean_absolute_difference_in_changes_between_members_as_percent_of_their_mean_size": 21.3}, "r²SCAN+rVV10 against r²SCAN": {"on_each_member's_sign": {"agree": 12, "disagree": 0}, "on_each_pair's_order": {"agree": 66, "disagree": 0}, "mean_difference": -0.24, "mean_absolute_difference_as_percent_of_the_mean_size": 7.6, "mean_absolute_difference_in_changes_between_members_as_percent_of_their_mean_size": 2.6}}}, {"quantity": "the static binding energy of an interstitial guest to the vacancy, positive where they attract, in eV", "methods_and_checks": [{"for": ["Al", "Cu", "Mo", "Ru", "Rh", "Pd", "Ta", "β-Ta", "W", "β-W", "Ir", "Pt"], "about": "Calculated in VASP, in an ideal crystal, at r²SCAN's structures, which began from learned potentials' searches. The other methods are single points. We found no sound measurement for this sort of guest and host, so these values are unchecked."}, {"for": ["fcc Co", "Ni"], "about": "Calculated in VASP, in an ideal crystal, at RPBE's structures, which began from learned potentials' searches. The other methods are single points. We found no sound measurement for this sort of guest and host, so these values are unchecked."}], "members": [{"member": "Al", "note": "Its own record lists a doubt.", "r²SCAN": 4.06, "r²SCAN+rVV10": 4.14, "PBEsol": 3.6, "RPBE": 3.31}, {"member": "fcc Co", "note": "Its own record lists a doubt.", "RPBE": 5.13, "r²SCAN": 5.88, "PBEsol": 6.02}, {"member": "Ni", "note": "In the lowest interstitial at least one of the host's atoms has left its own site, which may take a high barrier. The values assume that such an atom stays near, though it may go off altogether and leave the guest with a vacancy. By the quicker settings, the guest in the undisturbed crystal lies about 0.8 eV higher, and would have a higher solution energy, a stronger binding to vacancies and perhaps a lower barrier, by up to that much. Its own record lists a doubt.", "RPBE": 5.42, "r²SCAN": 6.27, "PBEsol": 6.25}, {"member": "Cu", "note": "Its own record lists a doubt.", "r²SCAN": 4.49, "r²SCAN+rVV10": 4.78, "PBEsol": 4.65, "RPBE": 3.78}, {"member": "Mo", "note": "Its own record lists a doubt.", "r²SCAN": 10.53, "r²SCAN+rVV10": 10.84, "PBEsol": 10.51, "RPBE": 9.76}, {"member": "Ru", "note": "Its own record lists a doubt.", "r²SCAN": 10.91, "r²SCAN+rVV10": 11.31, "PBEsol": 11.58, "RPBE": 10.23}, {"member": "Rh", "note": "Its own record lists a doubt.", "r²SCAN": 7.76, "r²SCAN+rVV10": 8.2, "PBEsol": 8.53, "RPBE": 7.04}, {"member": "Pd", "note": "Its own record lists a doubt.", "r²SCAN": 4.81, "r²SCAN+rVV10": 5.17, "PBEsol": 5.74, "RPBE": 4.33}, {"member": "Ta", "note": "Its own record lists a doubt.", "r²SCAN": 7.43, "r²SCAN+rVV10": 7.62, "PBEsol": 7.82, "RPBE": 7.15}, {"member": "β-Ta", "note": "Ta has 5 kinds of site, and its lowest vacancy found is on the Wyckoff site 8i with or without the guest.", "r²SCAN": 6.49, "r²SCAN+rVV10": 6.65, "PBEsol": 6.34, "RPBE": 6.12}, {"member": "W", "note": "Its own record lists a doubt.", "r²SCAN": 13.03, "r²SCAN+rVV10": 13.37, "PBEsol": 12.87, "RPBE": 12.15}, {"member": "β-W", "note": "W has 2 kinds of site, and its lowest vacancy found is on the Wyckoff site 6c with or without the guest. Its own record lists a doubt.", "r²SCAN": 10.7, "r²SCAN+rVV10": 10.96, "PBEsol": 10.69, "RPBE": 10.04}, {"member": "Ir", "note": "Its own record lists a doubt.", "r²SCAN": 9.52, "r²SCAN+rVV10": 9.91, "PBEsol": 10.29, "RPBE": 8.94}, {"member": "Pt", "note": "Its own record lists a doubt.", "r²SCAN": 5.47, "r²SCAN+rVV10": 5.86, "PBEsol": 6.45, "RPBE": 5.12}], "agreement": {"margin": 0.03, "all methods": {"on_each_member's_sign": {"agree": 14, "disagree": 0}, "on_each_pair's_order": {"agree": 87, "disagree": 4}}, "PBEsol against r²SCAN": {"on_each_member's_sign": {"agree": 14, "disagree": 0}, "on_each_pair's_order": {"agree": 88, "disagree": 3}, "mean_difference": 0.285, "mean_absolute_difference_as_percent_of_the_mean_size": 5.2, "mean_absolute_difference_in_changes_between_members_as_percent_of_their_mean_size": 16.4}, "RPBE against r²SCAN": {"on_each_member's_sign": {"agree": 14, "disagree": 0}, "on_each_pair's_order": {"agree": 89, "disagree": 1, "too_close_to_tell": 1}, "mean_difference": -0.631, "mean_absolute_difference_as_percent_of_the_mean_size": 8.2, "mean_absolute_difference_in_changes_between_members_as_percent_of_their_mean_size": 6.6}, "r²SCAN+rVV10 against r²SCAN": {"on_each_member's_sign": {"agree": 12, "disagree": 0}, "on_each_pair's_order": {"agree": 66, "disagree": 0}, "mean_difference": 0.301, "mean_absolute_difference_as_percent_of_the_mean_size": 3.8, "mean_absolute_difference_in_changes_between_members_as_percent_of_their_mean_size": 3.6}}}]}